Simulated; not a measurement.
{"material": "Fm-3m Cu(100) on P4mm BaTiO₃(100)", "family": "metals on semiconductors and insulators", "design": {"substrate": "BaTiO3", "film": "Cu", "fit": 1}, "method": "One abrupt interface between two stoichiometric slabs in vacuum, at 0 K, with the film strained to the substrate. Indices are on the axes of each space group's standard setting. Each crystal was relaxed beforehand in r²SCAN+rVV10 in VASP. The learned potential PET-MAD ranked its faces and endings, and with D3 chose the arrangement, and but for magnetic metals and some other magnets set the film's thinning and inner displacements and each slab's far face, which DFT holds as they are. r²SCAN+rVV10 in our DFT code (PAW, 480 eV, dipole correction) relaxed up to 6 Å on each side of the interface, and the same atoms of each slab alone, for up to three pairs of endings. The values are those of the pair with the highest work of separation less the cost of its two cuts, which is the potential's less what the bare slabs gain in DFT. Band edges are those of the unstrained bulk crystals in HSE06, plus any spin–orbit shift from r²SCAN in VASP, lined up by the atoms' potentials in each slab's middle, and followed to the interface along any field there.", "check_against_measurements": {"summary": "The barriers were compared with published measurements on 249 pairs, whatever face was measured and with a pair's two barriers related by its measured gap, and were 0.45 eV off for electrons and 0.53 for holes (root mean square), with the largest misses on wide gaps. Their differences between two substrates under one metal beat predicting none, though for electrons only narrowly without the gaps of over 5 eV, but those between two metals on one substrate didn't: they were 0.44 eV off against 0.38, though 70% of those measured at 0.2 eV or more had the right sign. The works were compared with those of 62 pairs, mostly from liquid drops on ceramics or glass and then raised by 28% (the median by which the solid metals' calculated surface energies exceed their liquids' measured surface tensions), and were 0.76 J/m² too high on average, most of all on nitrides, SiC and diamond, and their differences were worse than predicting none (1.04 against 0.54 J/m²). The dipole is unchecked. Where two metals' barriers were calculated to differ by 0.65 eV or more, the measured difference was typically a third of that, so a ranking of metals is the calculation's, and may not hold in real contacts. The 25 electron barriers that were calculated at 0.6 eV or less, with 1.5 eV or more for holes, were 0.5 eV too low on average. About a fifth of the library was added after this comparison: most of its magnets, ordered alloys and semimetals, every crystal of over 24 atoms, and those with Pr, Nd or a noble gas. Eleven electron barriers with those metals, seven of them Cr's, were then 0.77 eV off, or 0.43 without Cr on BN, which was 2.2 eV too low. Three more were stopped unfinished.", "properties": {"electron barrier": {"bar": "missed, with an error in a change of substrate of 0.63 eV, against a bar of 0.40 and 1.31 for predicting no change", "least_change_taken_as_resolved": "0.65 eV"}, "hole barrier": {"bar": "missed, with an error in a change of substrate of 0.80 eV, against a bar of 0.40 and 1.71 for predicting no change", "least_change_taken_as_resolved": "0.8 eV"}}, "failed": {"a barrier's change between two metals on one substrate": "an error of 0.44 eV, against a bar of 0.40 and 0.38 for predicting no change", "work of separation": "an error in a change of 1.04 J/m², against a bar of 0.45 and 0.54 for predicting no change"}}, "warnings": ["Nothing tests how far the two crystals would react in time, or whether this interface could be grown. Other faces, endings or oxygen contents can give very different values."], "caution": "Some of these results are doubtful; see the notes after them.", "substrate": {"formula": "BaTiO3", "space_group": "P4mm", "lattice_lengths_A": [3.976, 3.976, 4.038], "face": "(100)", "cells_in_the_ending": 1, "outer_planes_before_relaxing": "TiO₂, BaO at 2.0 Å", "on_the_relaxed_bare_face": "each element's outermost atom lies at a depth of 0.0 Å for O, 0.1 Å for Ti and 1.9 Å for Ba", "hse06_gap_eV": 3.28, "r2scan_rvv10_gap_without_spin_orbit_coupling_eV": 2.21, "spin_orbit_coupling_included": true, "bare_ionisation_energy_eV": 7.45, "bare_electron_affinity_eV": 4.17}, "film": {"formula": "Cu", "space_group": "Fm-3m", "lattice_lengths_A": [3.569, 3.569, 3.569], "face": "(100)", "cells_in_the_ending": 1, "outer_planes_before_relaxing": "Cu, Cu at 1.8 Å", "note": "The lattice lengths are the unstrained crystal's, and the bare levels the strained film's.", "bare_work_function_eV": 4.61}, "fit": "5 cells of Cu(100) on 2 of BaTiO₃(100), with [031] along [011], in 32.1 Å² and 85 atoms; the film is strained by +1.2% and −0.4% in the plane and −0.5% along its normal", "values": {"electron_barrier_eV": 0.12, "hole_barrier_eV": 3.16, "work_of_separation_J_per_m2": 1.4, "shortest_distance_across_A": 2.03, "interface_dipole_eV": 0.32}, "standard_errors": {"electron_barrier_eV": 0.2, "hole_barrier_eV": 0.2, "interface_dipole_eV": 0.2}, "definitions": {"electron_barrier_eV": "The substrate's conduction edge less the Fermi level.", "hole_barrier_eV": "The Fermi level less the substrate's valence edge.", "work_of_separation_J_per_m2": "The energy to part the interface into two relaxed slabs, with the film still strained.", "shortest_distance_across_A": "The shortest distance between an atom of the substrate and one of the film.", "interface_dipole_eV": "How far joining raises the film's levels against the substrate's, from where a common vacuum level puts them.", "standard_errors": "Rough allowances for tied endings, a field in a slab, charge in r²SCAN's bands or a semimetal's gap on the k-mesh. They aren't statistical, and leave out the method's own error."}, "search": ["the learned potential PET-MAD, with D3's dispersion, relaxed 32 placings of 2 pairs of endings, and has a work of separation of 1.68 J/m² for this one", "BaTiO₃ ends, before relaxing and in one cell of its face, in TiO₂, BaO at 2.0 Å"], "other_endings": ["in the same DFT with BaTiO₃ ending in BaO, TiO₂ at 2.0 Å, which ranks 0.70 J/m² behind: electron barrier 1.10 eV, hole barrier 2.19 eV, dipole +2.97 eV and work of separation 0.68 J/m², with a bare ionisation energy of 3.83 eV for BaTiO₃ and Cu–O nearest across (its joined cell's furthest atom, of Cu, moved 0.49 Å)"], "bonding": "shortest distance across 2.03 Å (Cu–O, the film's atom first); contacts within 1.17 times their covalent radii and 0.7 Å of both atoms' shortest: Cu–O 12.5 per nm² at 2.03–2.06 Å, Cu–Ti 3.1 per nm² at 2.54 Å", "structure": {"cell_A": [[3.976, 4.038, 0.0], [-3.976, 4.038, 0.0], [0.0, 0.0, 44.8]], "symbols": "Ba O Ti O O Ba O Ti O O Ba O Ti O O Ba O Ti O O Ba O Ti O O Ba O Ti O O Ba O Ti O O Ba O Ti O O Ba O Ti O O Ba O Ti O O Cu Cu Cu Cu Cu Cu Cu Cu Cu Cu Cu Cu Cu Cu Cu Cu Cu Cu Cu Cu Cu Cu Cu Cu Cu Cu Cu Cu Cu Cu Cu Cu Cu Cu Cu", "substrate_atoms": 50, "positions_from_the_learned_potential_A": [[0.01, 0.02, 7.25], [-2.0, 6.01, 7.2], [2.0, 2.07, 9.09], [1.99, 3.97, 9.1], [-0.01, 1.98, 9.11], [0.0, 0.01, 11.15], [-1.99, 6.01, 11.14], [1.99, 2.09, 13.11], [1.99, 3.95, 13.11], [-0.0, 1.97, 13.11], [-0.0, 0.01, 15.1], [-1.99, 6.01, 15.1], [1.99, 2.09, 17.09], [1.99, 3.95, 17.09], [-0.0, 1.97, 17.09], [-0.0, 0.01, 19.08], [-1.99, 6.01, 19.08], [1.94, 2.08, 21.01], [1.99, 3.94, 21.07], [0.04, 1.96, 21.08], [-0.0, 0.0, 23.05], [-1.96, 6.0, 23.1], [1.95, 2.09, 24.99], [2.19, 3.95, 25.06], [0.04, 2.12, 25.07], [0.01, 4.06, 7.25], [1.98, 6.01, 7.2], [-1.97, 2.07, 9.09], [-1.99, 3.97, 9.1], [-0.01, 6.02, 9.11], [0.0, 4.05, 11.15], [1.99, 6.01, 11.14], [-1.99, 2.09, 13.11], [-1.99, 3.95, 13.11], [-0.0, 6.01, 13.11], [-0.0, 4.05, 15.1], [1.99, 6.01, 15.1], [-1.99, 2.09, 17.09], [-1.99, 3.95, 17.09], [-0.0, 6.01, 17.09], [-0.0, 4.05, 19.08], [1.99, 6.01, 19.08], [-2.04, 2.08, 21.01], [-1.96, 3.94, 21.07], [0.03, 6.01, 21.07], [-0.02, 4.03, 23.06], [2.0, 6.0, 23.06], [1.94, 6.09, 24.95], [-2.14, 3.91, 25.08], [0.06, 5.81, 25.09], [2.81, 4.39, 37.6], [-0.38, 6.82, 35.89], [2.81, 4.4, 34.12], [-0.37, 6.82, 32.38], [2.78, 4.39, 30.66], [-0.28, 6.87, 28.9], [2.69, 4.29, 27.03], [-2.76, 3.58, 37.6], [2.01, 6.01, 35.89], [-2.76, 3.59, 34.12], [2.01, 6.01, 32.38], [-2.74, 3.59, 30.66], [2.01, 6.01, 28.78], [-2.67, 3.72, 27.05], [-1.96, 6.01, 37.6], [-1.17, 4.39, 35.89], [-1.96, 6.01, 34.12], [-1.17, 4.4, 32.38], [-1.96, 6.01, 30.58], [-1.13, 4.29, 28.9], [-1.96, 6.0, 27.53], [0.42, 5.2, 37.6], [1.22, 3.59, 35.89], [0.42, 5.2, 34.12], [1.22, 3.59, 32.38], [0.42, 5.23, 30.65], [1.18, 3.68, 28.9], [0.31, 5.3, 27.05], [-0.37, 2.78, 37.6], [0.42, 1.16, 35.89], [-0.37, 2.78, 34.12], [0.42, 1.16, 32.38], [-0.37, 2.75, 30.65], [0.32, 1.12, 28.9], [-0.27, 2.67, 27.04]], "relaxed_positions_A": [[0.01, 0.02, 7.25], [-2.0, 6.01, 7.2], [2.0, 2.07, 9.09], [1.99, 3.97, 9.1], [-0.01, 1.98, 9.11], [0.0, 0.01, 11.15], [-1.99, 6.01, 11.14], [1.99, 2.09, 13.11], [1.99, 3.95, 13.11], [0.0, 1.97, 13.11], [0.0, 0.01, 15.1], [-1.99, 6.01, 15.1], [1.99, 2.09, 17.09], [1.99, 3.95, 17.09], [0.0, 1.97, 17.09], [0.0, 0.01, 19.08], [-1.99, 6.01, 19.08], [1.97, 2.09, 21.03], [1.98, 3.95, 21.07], [0.02, 1.96, 21.08], [0.0, 0.01, 23.06], [-1.97, 6.0, 23.09], [1.96, 2.1, 25.0], [2.2, 3.95, 25.08], [0.02, 2.15, 25.08], [0.01, 4.06, 7.25], [1.98, 6.01, 7.2], [-1.97, 2.07, 9.09], [-1.99, 3.97, 9.1], [-0.01, 6.02, 9.11], [0.0, 4.05, 11.15], [1.99, 6.01, 11.14], [-1.99, 2.09, 13.11], [-1.99, 3.95, 13.11], [0.0, 6.01, 13.11], [0.0, 4.05, 15.1], [1.99, 6.01, 15.1], [-1.99, 2.09, 17.09], [-1.99, 3.95, 17.09], [0.0, 6.01, 17.09], [0.0, 4.05, 19.08], [1.99, 6.01, 19.08], [-2.01, 2.08, 21.02], [-1.97, 3.95, 21.07], [0.01, 6.02, 21.07], [-0.01, 4.04, 23.07], [1.99, 6.0, 23.06], [1.95, 6.1, 24.95], [-2.17, 3.91, 25.09], [0.04, 5.78, 25.1], [2.8, 4.39, 37.68], [-0.38, 6.81, 35.97], [2.8, 4.39, 34.21], [-0.38, 6.81, 32.46], [2.78, 4.39, 30.7], [-0.3, 6.87, 28.93], [2.67, 4.29, 27.05], [-2.77, 3.58, 37.68], [2.0, 6.0, 35.97], [-2.77, 3.58, 34.21], [2.01, 6.0, 32.46], [-2.74, 3.58, 30.7], [2.0, 6.0, 28.79], [-2.66, 3.72, 27.07], [-1.97, 6.0, 37.68], [-1.18, 4.39, 35.97], [-1.97, 6.0, 34.21], [-1.18, 4.39, 32.46], [-1.97, 6.01, 30.65], [-1.13, 4.3, 28.93], [-1.96, 6.0, 27.54], [0.41, 5.19, 37.68], [1.21, 3.58, 35.97], [0.42, 5.2, 34.21], [1.21, 3.58, 32.46], [0.42, 5.22, 30.69], [1.17, 3.66, 28.93], [0.3, 5.3, 27.06], [-0.38, 2.77, 37.68], [0.41, 1.16, 35.97], [-0.38, 2.77, 34.21], [0.42, 1.16, 32.46], [-0.38, 2.75, 30.7], [0.33, 1.11, 28.93], [-0.27, 2.64, 27.05]], "largest_force_eV_per_A": 0.044}, "notes_on_the_results": {"known_limit": "Against measurements of liquid metals on crystals with a gap, this method's works of separation did worse than predicting no change. They are those of ideal, clean faces, and can be many times the measured ones, above all on diamond, SiC and nitrides. ", "warnings": ["The Fermi level has reached r²SCAN's own conduction band, whose carriers hold it back, so the barriers are less sure. The edges are read just behind the relaxed atoms."]}, "run_times": ["structure search with the learned potential PET-MAD and D3 (85 atoms): 172 s on 16 vCPUs (AMD EPYC).", "r²SCAN+rVV10 potentials and edges of a bulk crystal in our DFT code (5 atoms): 7 s on 16 vCPUs (Intel Xeon).", "HSE06 band edges of a bulk crystal in our DFT code (5 atoms): 14 s on 16 vCPUs (Intel Xeon).", "r²SCAN+rVV10 relaxation of a slab in our DFT code, 5 runs (35 to 85 atoms): 61 to 370 s each on 16 vCPUs (AMD EPYC).", "r²SCAN+rVV10 single point of a slab in our DFT code, 5 runs (35 to 85 atoms): 36 to 430 s each on 16 vCPUs (AMD EPYC, Intel Xeon)."]}